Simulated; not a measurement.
{"formula": "Au3SbS3", "space_group": "P2_1/c", "property": "orbital make-up of the electronic states", "method": {"name": "r²SCAN+rVV10, with Löwdin's projections of the states", "program": "our DFT code", "known_error": "In our tests on 61 crystals, our DFT code and VASP agreed within 0.05 eV on a centre and 1 point on a share nine times in ten, but another choice of orbitals often changes a share by 10 to 60% of itself, and typically moves a centre by 0.1 eV, or by 0.3 for an early metal's d and 0.7 for a metal's p."}, "notes": ["Our DFT code projects the states on free atoms' orbitals, made orthogonal by Löwdin's method, and our own script averages over energy, so counts and shares are approximate.", "A shell's centre is the mean energy of the middle 80% of its filled states, over all its element's atoms, and its marks are the means around their 10% and 90% points. Its count includes its share of the bonds, so a formally empty shell has one too.", "Energies are from the valence-band top, and states are counted down to −12 eV, or −17 for Sb 5s, Sb 5p and S 3p. A shell may have gaps between its marks, so its centre is a mean and needn't be a level. Weight in a distant band can pull a mark far out, and the centre too.", "The shares of the highest filled and the lowest empty state are means over any states that are degenerate with them. Those within 0.3 eV can differ, since a flatter band nearby can outweigh that state.", "The rest of the states lies in shells that aren't named, such as most elements' outer s, or in no orbital, as between the atoms. At the lowest empty state it is so large that the named shells are a poor description. Most metals' empty p shells aren't projected on, so their neighbours' counts and shares take in part of that weight.", "These states are calculated without spin–orbit coupling, which would split Au 5d and Sb 5p.", "The remaining notes are on the crystal's structure and ground state.", "Without spin–orbit coupling, a narrow gap in r²SCAN+rVV10 of a compound of Sb, Te, Hg or Tl can be too wide as well as too narrow.", "With spin–orbit coupling a gap in r²SCAN+rVV10 is usually too narrow, so it needn't be nearer the real one than the gap without."], "caution": "The crystal's structure or ground state is in some doubt; see the notes after the results.", "values": {"filled_shells": {"Au 5d": {"electrons_per_atom": 9.6, "centre_eV": -3.63, "lower_mark_eV": -5.5, "upper_mark_eV": -1.9}, "Sb 5s": {"electrons_per_atom": 1.8, "centre_eV": -8.73, "lower_mark_eV": -13.7, "upper_mark_eV": -2.0}, "Sb 5p": {"electrons_per_atom": 2.5, "centre_eV": null, "lower_mark_eV": null, "upper_mark_eV": -1.3}, "S 3p": {"electrons_per_atom": 4.6, "centre_eV": -3.87, "lower_mark_eV": -7.0, "upper_mark_eV": -1.1}}, "shares_within_0.3_eV_of_the_valence_band_top_percent": {"S 3p": 40, "Au 5d": 34, "Sb 5s": 5, "Sb 5p": 5, "the rest": 16}, "shares_within_0.3_eV_of_the_conduction_band_bottom_percent": {"Sb 5p": 34, "S 3p": 21, "Au 5d": 7, "Sb 5s": 2, "the rest": 36}, "shares_of_the_highest_filled_state_percent": {"Au 5d": 46, "S 3p": 36, "Sb 5s": 1, "Sb 5p": 1, "the rest": 16}, "shares_of_the_lowest_empty_state_percent": {"Sb 5p": 35, "S 3p": 13, "Au 5d": 3, "Sb 5s": 1, "the rest": 48}}, "structure": {"cell": {"a": 6.326, "b": 15.026, "c": 6.969, "beta": 112.1}, "sites": [["Au", "4e", -0.0153, 0.248, 0.3635], ["Au", "4e", 0.05, 0.5894, 0.9045], ["Au", "4e", 0.459, 0.2271, 0.8759], ["Sb", "4e", 0.2827, 0.0329, 0.1637], ["S", "4e", 0.0421, 0.6477, 0.3988], ["S", "4e", 0.3325, 0.08, 0.8256], ["S", "4e", 0.4419, 0.6239, 0.0617]], "relaxed_in": "r²SCAN+rVV10", "starting_structure": "a guess, made by putting other elements into another crystal's structure, and relaxing or resizing it with learned potentials"}, "ground_state": {"method": "r²SCAN+rVV10", "program": "our DFT code", "energy_above_hull_meV_per_atom": 40, "magnetic_order": "none"}, "notes_on_the_results": {"notes": ["Part of Sb 5p lies far down, among the s bands, which pull its lower mark down to −11.9 eV, and can pull its centre too, which comes out at −4.71 eV, so neither is given as a value.", "The remaining notes are on the crystal's structure and ground state.", "The crystal's strongest bonds, judged by their lengths, formed layers before its relaxation, and now form a three-dimensional network.", "Another structure of this formula, one built by analogy with a form of Ag₃SbS₃, in space group R3c, lies 40 meV per atom below the crystal.", "The ground state's band edges weren't searched for again with spin–orbit coupling, so its gap with that may be too wide."]}, "run_times": {"this_property": ["Our DFT code, r²SCAN+rVV10 single point with density of states (28 atoms, 75 k-points, 360-point k-mesh for the density of states): 4.4 min on 16 vCPUs (Intel Xeon)."]}}